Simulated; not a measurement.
{"series": "Thermal ALD on MnP-type RhSi(011) with SiH2I2", "what_changes": "the metal's precursor", "about": "These values are gathered from the members' own records, and the series may have further members that aren't given here. A pair of members is compared in the methods that have both. The methods disagree on it if two put it in opposite orders, each by more than any stated margin, and it's otherwise too close to tell if one is within that margin. Signs are counted likewise. A percentage is null where the mean size is within the margin. Agreement between methods doesn't show that they're right.", "quantities": [{"quantity": "the lowest temperature at which the film grows, limited or not, in K"}, {"quantity": "the lowest temperature at which the precursor by itself goes on depositing its metal, or a carbide, nitride, oxide or phosphide of it, in K", "methods_and_checks": ["Our own mean-field simulations of thermal ALD on one face of the film, every 25 °C from 50 to 650 °C, with rate constants from plane-wave DFT: rev-vdW-DF2's structures and vibrations, and each functional's single points. The model has only the film's own surface and buries free carbon only where a quantity says so, so it can miss the decomposition that ends a real window. It assumes that by-products never return, so that an uphill cycle can run, that a dose of Si or B limits itself, and that just one layer of a compound film can react in a cycle, and mixes freely. It also assumes that H and a co-reactant's own species don't crowd the precursor's, though in DFT's layers they do. Many windows rest on that, so a note gives rev-vdW-DF2's value with shared crowding where it differs. Each cycle has its own list of steps, whose choice can change a carbon-bearing precursor's growth hundreds of times, and decide whether there is any. A full layer can jam, since a step's products need their whole size in it, which can give a false lack of growth. Growth counts as the film's where it's near its composition, the precursor doesn't go on depositing with its residues, and no one foreign solid stays favoured, with over one atom a nm² of its foreign elements on the face, through all the doses (in unlimited growth, the precursor's) of the last cycle, or of most of the last ones where they swing. One usually is after some dose, so a real film may be impure. Growth doesn't count as self-limited where a longer dose of the precursor, or of a co-reactant with Al or Zn, was found to raise the deposit steeply, to several layers. All four functionals put every checked deposition from a halide, a carbonyl or RuO4 too far uphill, by about half of its enthalpy's mean size, so a lack of growth, or etching, may be false even where they agree. This model missed our pass mark against published processes (70% of each outcome right, and temperatures within 50 K, better than guessing their median and 75% in order). So did an earlier version, whose cases guided its changes. It ran at its own doses, on flat faces, and is fitted to no case, but wasn't built blind to any. Growth counted, self-limited or not, at any temperature that the paper tried, unless one foreign solid stayed favoured. The figures are rev-vdW-DF2's. Its new cases are too few for a pass. Of 6 processes that grew the metal, it grew it in 3, but all of those are just old cases with one more dose. In 6 that grew an oxide or a nitride, it grew no metal, but nothing else either. For 7 precursors, its temperatures of decomposition were a mean 219 K from the published ones (42% of the absolute temperature; +162 K with its sign), or 120 K (23%; +40 K) if their carbon can become graphite, against 85 K for guessing their median. Many of the published ones are only upper bounds, and one is disputed. On the old cases, which are no test of the changes, it grew the metal in 19 of the 24 that did (RPBE in 4, and rev-vdW-DF2 in 2 if every adsorbate crowds every other), and wrongly in 3 of the 11 that didn't. It was off by 78 K (16%; +58 K) in 18 lowest reported temperatures of growth, against 47 K for guessing, and by 267 K (50%; +255 K) in 8 of decomposition, or 126 K (24%; +37 K) with graphite, against 86 K. Temperatures outside 50 to 650 °C count as those ends, and without graphite 9 of the 15 precursors didn't decompose below 650 °C. Most of the processes that grew the metal burn the ligands of Ru, Rh or Ir, and none confirms the model's growth from a chloride, or of a silicide or an aluminide. The model also missed our pass mark on published processes for Co, Cu, Ni, Pt, W and four nitrides, with no silicide or aluminide among them. They were listed beforehand, but the model was then changed after runs on closely related cycles, and a few weren't calculated. In rev-vdW-DF2 it grew the metal in 13 of 15 that did (7 if every adsorbate crowds every other, and 4 in RPBE), though two of those were only a Cu precursor's own decomposition. The count stayed at 13 until more of nitrogen's steps were added, which made it 14, but that came after these results had been seen, so the gain is no test. It grew the metal in just 2 of 12 more that had been set aside as poorer tests. It grew a conducting nitride in 2 of 10 that did, and only from 450 °C. Of 28 that gave an oxide, another nitride or nothing, it wrongly grew the conductor in 11 (4 with that crowding), and nothing in 14. With O₂ or O₃ as the only co-reactant, all 12 processes of Co, Cu, Ni and W really gave oxides, but it gave the metal in 7. It was off by a mean 122 K (23% of the absolute temperature; +89 K with its sign) in 11 lowest reported temperatures of growth, most of all on the nitrides, against 79 K for guessing their median. In 11 temperatures of decomposition, many only bounds and none on Cu or Ni, it was off by 264 K (51%; +264 K), or 135 K (26%; +84 K) with graphite, against 66 K. Those figures count as 650 °C the 2 that didn't grow below that, and the 7 that didn't decompose (1 with graphite)."], "members": [{"member": "Rh(C2H4)2Cp", "note": "No temperature can be given in rev-vdW-DF2, r²SCAN+rVV10, optB88-vdW and RPBE. The precursor's carbon has no sink in the model's main runs, so any that stays shuts the face, and limits the growth by assumption. A lack of deposition by the precursor alone, or a window's upper end, is therefore no sign that it's stable. In the other limit, if its carbon can also become graphite with no barrier, which may be too easy, the precursor alone first goes on depositing at 600 °C in rev-vdW-DF2."}, {"member": "Rh(CH2CHCH2)(CO)2", "note": "Any metal from the precursor by itself grows at this compound face's rates, though it would soon cover the face, so such growth may be false. The precursor's carbon has no sink in the model's main runs, so any that stays shuts the face, and limits the growth by assumption. A lack of deposition by the precursor alone, or a window's upper end, is therefore no sign that it's stable. In the other limit, if its carbon can also become graphite with no barrier, which may be too easy, the precursor alone first goes on depositing at 300 °C in rev-vdW-DF2.", "rev-vdW-DF2": 573.0, "r²SCAN+rVV10": 598.0, "optB88-vdW": 598.0, "RPBE": 498.0}, {"member": "Rh(CH2CHCH2)3", "note": "With shared crowding, 598 K. Any metal from the precursor by itself grows at this compound face's rates, though it would soon cover the face, so such growth may be false. As the precursor lands, a ligand already lets go of much of its hold on the metal, so its binding includes that, and its first barriers aren't those of the whole molecule. Whether a search finds such a form is partly chance, and can make similar precursors' binding differ by over 2 eV. The precursor's carbon has no sink in the model's main runs, so any that stays shuts the face, and limits the growth by assumption. A lack of deposition by the precursor alone, or a window's upper end, is therefore no sign that it's stable. In the other limit, if its carbon can also become graphite with no barrier, which may be too easy, the precursor alone first goes on depositing at 300 °C in rev-vdW-DF2.", "rev-vdW-DF2": 573.0, "r²SCAN+rVV10": 623.0, "optB88-vdW": 623.0, "RPBE": 598.0}, {"member": "Rh(Me-amd)(CO)2", "note": "Any metal from the precursor by itself grows at this compound face's rates, though it would soon cover the face, so such growth may be false. As the precursor lands, a ligand already lets go of much of its hold on the metal, so its binding includes that, and its first barriers aren't those of the whole molecule. Whether a search finds such a form is partly chance, and can make similar precursors' binding differ by over 2 eV. The precursor's carbon has no sink in the model's main runs, so any that stays shuts the face, and limits the growth by assumption. A lack of deposition by the precursor alone, or a window's upper end, is therefore no sign that it's stable.", "r²SCAN+rVV10": 473.0, "optB88-vdW": 423.0, "RPBE": 473.0}, {"member": "Rh(acac)(CO)2", "note": "No temperature can be given in r²SCAN+rVV10. Any metal from the precursor by itself grows at this compound face's rates, though it would soon cover the face, so such growth may be false. As the precursor lands, a ligand already lets go of much of its hold on the metal, so its binding includes that, and its first barriers aren't those of the whole molecule. Whether a search finds such a form is partly chance, and can make similar precursors' binding differ by over 2 eV. The precursor's carbon has no sink in the model's main runs, so any that stays shuts the face, and limits the growth by assumption. A lack of deposition by the precursor alone, or a window's upper end, is therefore no sign that it's stable. In the other limit, if its carbon can also become graphite with no barrier, which may be too easy, the precursor alone first goes on depositing at 575 °C in rev-vdW-DF2.", "rev-vdW-DF2": 848.0, "optB88-vdW": 898.0, "RPBE": 823.0}, {"member": "Rh(acac)3", "note": "No temperature can be given in r²SCAN+rVV10 and RPBE. With shared crowding, 748 K. Any metal from the precursor by itself grows at this compound face's rates, though it would soon cover the face, so such growth may be false. The precursor's carbon has no sink in the model's main runs, so any that stays shuts the face, and limits the growth by assumption. A lack of deposition by the precursor alone, or a window's upper end, is therefore no sign that it's stable. In the other limit, if its carbon can also become graphite with no barrier, which may be too easy, the precursor alone first goes on depositing at 375 °C in rev-vdW-DF2.", "rev-vdW-DF2": 673.0, "optB88-vdW": 923.0}, {"member": "RhCl3", "note": "Any metal from the precursor by itself grows at this compound face's rates, though it would soon cover the face, so such growth may be false. In rev-vdW-DF2, if it is as volatile as RhI3, RhCl3's dose is over 10,000 times its vapour pressure at 50 to 575 °C, so it would probably just condense there. The model doesn't let it, so any growth there may be false. Near or below the simulated amounts of Cl*, DFT's layers rebuild the face or react, so their saturation is unsure, and a real face may go on reacting.", "rev-vdW-DF2": 423.0, "r²SCAN+rVV10": 498.0, "optB88-vdW": 423.0, "RPBE": 348.0}, {"member": "RhCp(CO)2", "note": "No temperature can be given in rev-vdW-DF2, r²SCAN+rVV10, optB88-vdW and RPBE. The precursor's carbon has no sink in the model's main runs, so any that stays shuts the face, and limits the growth by assumption. A lack of deposition by the precursor alone, or a window's upper end, is therefore no sign that it's stable. In the other limit, if its carbon can also become graphite with no barrier, which may be too easy, the precursor alone first goes on depositing at 625 °C in rev-vdW-DF2."}, {"member": "RhF6", "note": "None up to 923 K in rev-vdW-DF2, r²SCAN+rVV10, optB88-vdW and RPBE. Near or below the simulated amounts of F*, DFT's layers rebuild the face or react, so their saturation is unsure, and a real face may go on reacting."}, {"member": "RhH(PF3)4", "note": "None up to 923 K in RPBE. Any metal from the precursor by itself grows at this compound face's rates, though it would soon cover the face, so such growth may be false.", "rev-vdW-DF2": 848.0, "r²SCAN+rVV10": 848.0, "optB88-vdW": 773.0}, {"member": "[RhCl(CO)2]2", "note": "Any metal from the precursor by itself grows at this compound face's rates, though it would soon cover the face, so such growth may be false. The precursor's carbon has no sink in the model's main runs, so any that stays shuts the face, and limits the growth by assumption. A lack of deposition by the precursor alone, or a window's upper end, is therefore no sign that it's stable. In the other limit, if its carbon can also become graphite with no barrier, which may be too easy, the precursor alone first goes on depositing at 325 °C in rev-vdW-DF2. RhCl3 (which is assumed to be as volatile as RhI3) leaves as fast as its vapour pressure in the model allows at 550 to 625 °C in r²SCAN+rVV10. That rate is an upper bound, and the pressure can be several powers of ten off, so any etching, onset or end of growth there is unsure. Near or below the simulated amounts of Cl*, DFT's layers rebuild the face or react, so their saturation is unsure, and a real face may go on reacting.", "rev-vdW-DF2": 598.0, "r²SCAN+rVV10": 648.0, "optB88-vdW": 623.0, "RPBE": 648.0}, {"member": "[RhCl(PF3)2]2", "note": "Any metal from the precursor by itself grows at this compound face's rates, though it would soon cover the face, so such growth may be false. Near or below the simulated amounts of Cl*, DFT's layers rebuild the face or react, so their saturation is unsure, and a real face may go on reacting.", "rev-vdW-DF2": 648.0, "r²SCAN+rVV10": 723.0, "optB88-vdW": 673.0, "RPBE": 748.0}]}, {"quantity": "the lowest temperature at which one dose of the precursor by itself leaves a C atom a nm² in broken ligands, in K", "methods_and_checks": ["Our own mean-field simulations of thermal ALD on one face of the film, every 25 °C from 50 to 650 °C, with rate constants from plane-wave DFT: rev-vdW-DF2's structures and vibrations, and each functional's single points. The model has only the film's own surface and buries free carbon only where a quantity says so, so it can miss the decomposition that ends a real window. It assumes that by-products never return, so that an uphill cycle can run, that a dose of Si or B limits itself, and that just one layer of a compound film can react in a cycle, and mixes freely. It also assumes that H and a co-reactant's own species don't crowd the precursor's, though in DFT's layers they do. Many windows rest on that, so a note gives rev-vdW-DF2's value with shared crowding where it differs. Each cycle has its own list of steps, whose choice can change a carbon-bearing precursor's growth hundreds of times, and decide whether there is any. A full layer can jam, since a step's products need their whole size in it, which can give a false lack of growth. Growth counts as the film's where it's near its composition, the precursor doesn't go on depositing with its residues, and no one foreign solid stays favoured, with over one atom a nm² of its foreign elements on the face, through all the doses (in unlimited growth, the precursor's) of the last cycle, or of most of the last ones where they swing. One usually is after some dose, so a real film may be impure. Growth doesn't count as self-limited where a longer dose of the precursor, or of a co-reactant with Al or Zn, was found to raise the deposit steeply, to several layers. All four functionals put every checked deposition from a halide, a carbonyl or RuO4 too far uphill, by about half of its enthalpy's mean size, so a lack of growth, or etching, may be false even where they agree. This model missed our pass mark against published processes (70% of each outcome right, and temperatures within 50 K, better than guessing their median and 75% in order). So did an earlier version, whose cases guided its changes. It ran at its own doses, on flat faces, and is fitted to no case, but wasn't built blind to any. Growth counted, self-limited or not, at any temperature that the paper tried, unless one foreign solid stayed favoured. The figures are rev-vdW-DF2's. Its new cases are too few for a pass. Of 6 processes that grew the metal, it grew it in 3, but all of those are just old cases with one more dose. In 6 that grew an oxide or a nitride, it grew no metal, but nothing else either. For 7 precursors, its temperatures of decomposition were a mean 219 K from the published ones (42% of the absolute temperature; +162 K with its sign), or 120 K (23%; +40 K) if their carbon can become graphite, against 85 K for guessing their median. Many of the published ones are only upper bounds, and one is disputed. On the old cases, which are no test of the changes, it grew the metal in 19 of the 24 that did (RPBE in 4, and rev-vdW-DF2 in 2 if every adsorbate crowds every other), and wrongly in 3 of the 11 that didn't. It was off by 78 K (16%; +58 K) in 18 lowest reported temperatures of growth, against 47 K for guessing, and by 267 K (50%; +255 K) in 8 of decomposition, or 126 K (24%; +37 K) with graphite, against 86 K. Temperatures outside 50 to 650 °C count as those ends, and without graphite 9 of the 15 precursors didn't decompose below 650 °C. Most of the processes that grew the metal burn the ligands of Ru, Rh or Ir, and none confirms the model's growth from a chloride, or of a silicide or an aluminide. The model also missed our pass mark on published processes for Co, Cu, Ni, Pt, W and four nitrides, with no silicide or aluminide among them. They were listed beforehand, but the model was then changed after runs on closely related cycles, and a few weren't calculated. In rev-vdW-DF2 it grew the metal in 13 of 15 that did (7 if every adsorbate crowds every other, and 4 in RPBE), though two of those were only a Cu precursor's own decomposition. The count stayed at 13 until more of nitrogen's steps were added, which made it 14, but that came after these results had been seen, so the gain is no test. It grew the metal in just 2 of 12 more that had been set aside as poorer tests. It grew a conducting nitride in 2 of 10 that did, and only from 450 °C. Of 28 that gave an oxide, another nitride or nothing, it wrongly grew the conductor in 11 (4 with that crowding), and nothing in 14. With O₂ or O₃ as the only co-reactant, all 12 processes of Co, Cu, Ni and W really gave oxides, but it gave the metal in 7. It was off by a mean 122 K (23% of the absolute temperature; +89 K with its sign) in 11 lowest reported temperatures of growth, most of all on the nitrides, against 79 K for guessing their median. In 11 temperatures of decomposition, many only bounds and none on Cu or Ni, it was off by 264 K (51%; +264 K), or 135 K (26%; +84 K) with graphite, against 66 K. Those figures count as 650 °C the 2 that didn't grow below that, and the 7 that didn't decompose (1 with graphite)."], "members": [{"member": "Rh(C2H4)2Cp", "note": "None up to 923 K in RPBE. Perhaps lower in rev-vdW-DF2 and r²SCAN+rVV10. The precursor's carbon has no sink in the model's main runs, so any that stays shuts the face, and limits the growth by assumption. A lack of deposition by the precursor alone, or a window's upper end, is therefore no sign that it's stable. In the other limit, if its carbon can also become graphite with no barrier, which may be too easy, the precursor alone first goes on depositing at 600 °C in rev-vdW-DF2.", "rev-vdW-DF2": 323.0, "r²SCAN+rVV10": 323.0, "optB88-vdW": 573.0}, {"member": "Rh(CH2CHCH2)(CO)2", "note": "Perhaps lower in optB88-vdW. With shared crowding, 498 K. Any metal from the precursor by itself grows at this compound face's rates, though it would soon cover the face, so such growth may be false. The precursor's carbon has no sink in the model's main runs, so any that stays shuts the face, and limits the growth by assumption. A lack of deposition by the precursor alone, or a window's upper end, is therefore no sign that it's stable. In the other limit, if its carbon can also become graphite with no barrier, which may be too easy, the precursor alone first goes on depositing at 300 °C in rev-vdW-DF2.", "rev-vdW-DF2": 348.0, "optB88-vdW": 323.0}, {"member": "Rh(CH2CHCH2)3", "note": "Perhaps lower in rev-vdW-DF2, r²SCAN+rVV10 and optB88-vdW. Any metal from the precursor by itself grows at this compound face's rates, though it would soon cover the face, so such growth may be false. As the precursor lands, a ligand already lets go of much of its hold on the metal, so its binding includes that, and its first barriers aren't those of the whole molecule. Whether a search finds such a form is partly chance, and can make similar precursors' binding differ by over 2 eV. The precursor's carbon has no sink in the model's main runs, so any that stays shuts the face, and limits the growth by assumption. A lack of deposition by the precursor alone, or a window's upper end, is therefore no sign that it's stable. In the other limit, if its carbon can also become graphite with no barrier, which may be too easy, the precursor alone first goes on depositing at 300 °C in rev-vdW-DF2.", "rev-vdW-DF2": 323.0, "r²SCAN+rVV10": 323.0, "optB88-vdW": 323.0, "RPBE": 398.0}, {"member": "Rh(Me-amd)(CO)2", "note": "Perhaps lower in rev-vdW-DF2, r²SCAN+rVV10, optB88-vdW and RPBE. With shared crowding, 423 K. Any metal from the precursor by itself grows at this compound face's rates, though it would soon cover the face, so such growth may be false. As the precursor lands, a ligand already lets go of much of its hold on the metal, so its binding includes that, and its first barriers aren't those of the whole molecule. Whether a search finds such a form is partly chance, and can make similar precursors' binding differ by over 2 eV. The precursor's carbon has no sink in the model's main runs, so any that stays shuts the face, and limits the growth by assumption. A lack of deposition by the precursor alone, or a window's upper end, is therefore no sign that it's stable.", "rev-vdW-DF2": 323.0, "r²SCAN+rVV10": 323.0, "optB88-vdW": 323.0, "RPBE": 323.0}, {"member": "Rh(acac)(CO)2", "note": "Perhaps lower in rev-vdW-DF2, r²SCAN+rVV10, optB88-vdW and RPBE. Any metal from the precursor by itself grows at this compound face's rates, though it would soon cover the face, so such growth may be false. As the precursor lands, a ligand already lets go of much of its hold on the metal, so its binding includes that, and its first barriers aren't those of the whole molecule. Whether a search finds such a form is partly chance, and can make similar precursors' binding differ by over 2 eV. The precursor's carbon has no sink in the model's main runs, so any that stays shuts the face, and limits the growth by assumption. A lack of deposition by the precursor alone, or a window's upper end, is therefore no sign that it's stable. In the other limit, if its carbon can also become graphite with no barrier, which may be too easy, the precursor alone first goes on depositing at 575 °C in rev-vdW-DF2.", "rev-vdW-DF2": 323.0, "r²SCAN+rVV10": 323.0, "optB88-vdW": 323.0, "RPBE": 323.0}, {"member": "Rh(acac)3", "note": "None up to 923 K in RPBE. Perhaps lower in rev-vdW-DF2, r²SCAN+rVV10 and optB88-vdW. Any metal from the precursor by itself grows at this compound face's rates, though it would soon cover the face, so such growth may be false. The precursor's carbon has no sink in the model's main runs, so any that stays shuts the face, and limits the growth by assumption. A lack of deposition by the precursor alone, or a window's upper end, is therefore no sign that it's stable. In the other limit, if its carbon can also become graphite with no barrier, which may be too easy, the precursor alone first goes on depositing at 375 °C in rev-vdW-DF2.", "rev-vdW-DF2": 323.0, "r²SCAN+rVV10": 323.0, "optB88-vdW": 323.0}, {"member": "RhCp(CO)2", "note": "Perhaps lower in rev-vdW-DF2, r²SCAN+rVV10 and optB88-vdW. With shared crowding, 548 K. The precursor's carbon has no sink in the model's main runs, so any that stays shuts the face, and limits the growth by assumption. A lack of deposition by the precursor alone, or a window's upper end, is therefore no sign that it's stable. In the other limit, if its carbon can also become graphite with no barrier, which may be too easy, the precursor alone first goes on depositing at 625 °C in rev-vdW-DF2.", "rev-vdW-DF2": 323.0, "r²SCAN+rVV10": 323.0, "optB88-vdW": 323.0, "RPBE": 748.0}, {"member": "[RhCl(CO)2]2", "note": "None up to 923 K in rev-vdW-DF2, r²SCAN+rVV10, optB88-vdW and RPBE. Any metal from the precursor by itself grows at this compound face's rates, though it would soon cover the face, so such growth may be false. The precursor's carbon has no sink in the model's main runs, so any that stays shuts the face, and limits the growth by assumption. A lack of deposition by the precursor alone, or a window's upper end, is therefore no sign that it's stable. In the other limit, if its carbon can also become graphite with no barrier, which may be too easy, the precursor alone first goes on depositing at 325 °C in rev-vdW-DF2. RhCl3 (which is assumed to be as volatile as RhI3) leaves as fast as its vapour pressure in the model allows at 550 to 625 °C in r²SCAN+rVV10. That rate is an upper bound, and the pressure can be several powers of ten off, so any etching, onset or end of growth there is unsure. Near or below the simulated amounts of Cl*, DFT's layers rebuild the face or react, so their saturation is unsure, and a real face may go on reacting."}]}, {"quantity": "the lowest temperature at which the precursor by itself goes on depositing if its carbon can also become graphite with no barrier, in K", "methods_and_checks": ["Our own mean-field simulations of thermal ALD on one face of the film, every 25 °C from 50 to 650 °C, with rate constants from plane-wave DFT: rev-vdW-DF2's structures and vibrations, and each functional's single points. The model has only the film's own surface and buries free carbon only where a quantity says so, so it can miss the decomposition that ends a real window. It assumes that by-products never return, so that an uphill cycle can run, that a dose of Si or B limits itself, and that just one layer of a compound film can react in a cycle, and mixes freely. It also assumes that H and a co-reactant's own species don't crowd the precursor's, though in DFT's layers they do. Many windows rest on that, so a note gives rev-vdW-DF2's value with shared crowding where it differs. Each cycle has its own list of steps, whose choice can change a carbon-bearing precursor's growth hundreds of times, and decide whether there is any. A full layer can jam, since a step's products need their whole size in it, which can give a false lack of growth. Growth counts as the film's where it's near its composition, the precursor doesn't go on depositing with its residues, and no one foreign solid stays favoured, with over one atom a nm² of its foreign elements on the face, through all the doses (in unlimited growth, the precursor's) of the last cycle, or of most of the last ones where they swing. One usually is after some dose, so a real film may be impure. Growth doesn't count as self-limited where a longer dose of the precursor, or of a co-reactant with Al or Zn, was found to raise the deposit steeply, to several layers. All four functionals put every checked deposition from a halide, a carbonyl or RuO4 too far uphill, by about half of its enthalpy's mean size, so a lack of growth, or etching, may be false even where they agree. This model missed our pass mark against published processes (70% of each outcome right, and temperatures within 50 K, better than guessing their median and 75% in order). So did an earlier version, whose cases guided its changes. It ran at its own doses, on flat faces, and is fitted to no case, but wasn't built blind to any. Growth counted, self-limited or not, at any temperature that the paper tried, unless one foreign solid stayed favoured. The figures are rev-vdW-DF2's. Its new cases are too few for a pass. Of 6 processes that grew the metal, it grew it in 3, but all of those are just old cases with one more dose. In 6 that grew an oxide or a nitride, it grew no metal, but nothing else either. For 7 precursors, its temperatures of decomposition were a mean 219 K from the published ones (42% of the absolute temperature; +162 K with its sign), or 120 K (23%; +40 K) if their carbon can become graphite, against 85 K for guessing their median. Many of the published ones are only upper bounds, and one is disputed. On the old cases, which are no test of the changes, it grew the metal in 19 of the 24 that did (RPBE in 4, and rev-vdW-DF2 in 2 if every adsorbate crowds every other), and wrongly in 3 of the 11 that didn't. It was off by 78 K (16%; +58 K) in 18 lowest reported temperatures of growth, against 47 K for guessing, and by 267 K (50%; +255 K) in 8 of decomposition, or 126 K (24%; +37 K) with graphite, against 86 K. Temperatures outside 50 to 650 °C count as those ends, and without graphite 9 of the 15 precursors didn't decompose below 650 °C. Most of the processes that grew the metal burn the ligands of Ru, Rh or Ir, and none confirms the model's growth from a chloride, or of a silicide or an aluminide. The model also missed our pass mark on published processes for Co, Cu, Ni, Pt, W and four nitrides, with no silicide or aluminide among them. They were listed beforehand, but the model was then changed after runs on closely related cycles, and a few weren't calculated. In rev-vdW-DF2 it grew the metal in 13 of 15 that did (7 if every adsorbate crowds every other, and 4 in RPBE), though two of those were only a Cu precursor's own decomposition. The count stayed at 13 until more of nitrogen's steps were added, which made it 14, but that came after these results had been seen, so the gain is no test. It grew the metal in just 2 of 12 more that had been set aside as poorer tests. It grew a conducting nitride in 2 of 10 that did, and only from 450 °C. Of 28 that gave an oxide, another nitride or nothing, it wrongly grew the conductor in 11 (4 with that crowding), and nothing in 14. With O₂ or O₃ as the only co-reactant, all 12 processes of Co, Cu, Ni and W really gave oxides, but it gave the metal in 7. It was off by a mean 122 K (23% of the absolute temperature; +89 K with its sign) in 11 lowest reported temperatures of growth, most of all on the nitrides, against 79 K for guessing their median. In 11 temperatures of decomposition, many only bounds and none on Cu or Ni, it was off by 264 K (51%; +264 K), or 135 K (26%; +84 K) with graphite, against 66 K. Those figures count as 650 °C the 2 that didn't grow below that, and the 7 that didn't decompose (1 with graphite)."], "members": [{"member": "Rh(C2H4)2Cp", "note": "No temperature can be given in RPBE. The precursor's carbon has no sink in the model's main runs, so any that stays shuts the face, and limits the growth by assumption. A lack of deposition by the precursor alone, or a window's upper end, is therefore no sign that it's stable. In the other limit, if its carbon can also become graphite with no barrier, which may be too easy, the precursor alone first goes on depositing at 600 °C in rev-vdW-DF2.", "rev-vdW-DF2": 873.0, "r²SCAN+rVV10": 923.0, "optB88-vdW": 873.0}, {"member": "Rh(CH2CHCH2)(CO)2", "note": "Any metal from the precursor by itself grows at this compound face's rates, though it would soon cover the face, so such growth may be false. The precursor's carbon has no sink in the model's main runs, so any that stays shuts the face, and limits the growth by assumption. A lack of deposition by the precursor alone, or a window's upper end, is therefore no sign that it's stable. In the other limit, if its carbon can also become graphite with no barrier, which may be too easy, the precursor alone first goes on depositing at 300 °C in rev-vdW-DF2.", "rev-vdW-DF2": 573.0, "r²SCAN+rVV10": 598.0, "optB88-vdW": 598.0, "RPBE": 498.0}, {"member": "Rh(CH2CHCH2)3", "note": "With shared crowding, 598 K. Any metal from the precursor by itself grows at this compound face's rates, though it would soon cover the face, so such growth may be false. As the precursor lands, a ligand already lets go of much of its hold on the metal, so its binding includes that, and its first barriers aren't those of the whole molecule. Whether a search finds such a form is partly chance, and can make similar precursors' binding differ by over 2 eV. The precursor's carbon has no sink in the model's main runs, so any that stays shuts the face, and limits the growth by assumption. A lack of deposition by the precursor alone, or a window's upper end, is therefore no sign that it's stable. In the other limit, if its carbon can also become graphite with no barrier, which may be too easy, the precursor alone first goes on depositing at 300 °C in rev-vdW-DF2.", "rev-vdW-DF2": 573.0, "r²SCAN+rVV10": 623.0, "optB88-vdW": 598.0, "RPBE": 573.0}, {"member": "Rh(Me-amd)(CO)2", "note": "Any metal from the precursor by itself grows at this compound face's rates, though it would soon cover the face, so such growth may be false. As the precursor lands, a ligand already lets go of much of its hold on the metal, so its binding includes that, and its first barriers aren't those of the whole molecule. Whether a search finds such a form is partly chance, and can make similar precursors' binding differ by over 2 eV. The precursor's carbon has no sink in the model's main runs, so any that stays shuts the face, and limits the growth by assumption. A lack of deposition by the precursor alone, or a window's upper end, is therefore no sign that it's stable.", "r²SCAN+rVV10": 473.0, "optB88-vdW": 423.0, "RPBE": 473.0}, {"member": "Rh(acac)(CO)2", "note": "No temperature can be given in r²SCAN+rVV10 and optB88-vdW. With shared crowding, 748 K. Any metal from the precursor by itself grows at this compound face's rates, though it would soon cover the face, so such growth may be false. As the precursor lands, a ligand already lets go of much of its hold on the metal, so its binding includes that, and its first barriers aren't those of the whole molecule. Whether a search finds such a form is partly chance, and can make similar precursors' binding differ by over 2 eV. The precursor's carbon has no sink in the model's main runs, so any that stays shuts the face, and limits the growth by assumption. A lack of deposition by the precursor alone, or a window's upper end, is therefore no sign that it's stable. In the other limit, if its carbon can also become graphite with no barrier, which may be too easy, the precursor alone first goes on depositing at 575 °C in rev-vdW-DF2.", "rev-vdW-DF2": 848.0, "RPBE": 773.0}, {"member": "Rh(acac)3", "note": "No temperature can be given in RPBE. Any metal from the precursor by itself grows at this compound face's rates, though it would soon cover the face, so such growth may be false. The precursor's carbon has no sink in the model's main runs, so any that stays shuts the face, and limits the growth by assumption. A lack of deposition by the precursor alone, or a window's upper end, is therefore no sign that it's stable. In the other limit, if its carbon can also become graphite with no barrier, which may be too easy, the precursor alone first goes on depositing at 375 °C in rev-vdW-DF2.", "rev-vdW-DF2": 648.0, "r²SCAN+rVV10": 923.0, "optB88-vdW": 923.0}, {"member": "RhCp(CO)2", "note": "The precursor's carbon has no sink in the model's main runs, so any that stays shuts the face, and limits the growth by assumption. A lack of deposition by the precursor alone, or a window's upper end, is therefore no sign that it's stable. In the other limit, if its carbon can also become graphite with no barrier, which may be too easy, the precursor alone first goes on depositing at 625 °C in rev-vdW-DF2.", "rev-vdW-DF2": 898.0, "r²SCAN+rVV10": 923.0, "optB88-vdW": 873.0, "RPBE": 898.0}, {"member": "[RhCl(CO)2]2", "note": "Any metal from the precursor by itself grows at this compound face's rates, though it would soon cover the face, so such growth may be false. The precursor's carbon has no sink in the model's main runs, so any that stays shuts the face, and limits the growth by assumption. A lack of deposition by the precursor alone, or a window's upper end, is therefore no sign that it's stable. In the other limit, if its carbon can also become graphite with no barrier, which may be too easy, the precursor alone first goes on depositing at 325 °C in rev-vdW-DF2. RhCl3 (which is assumed to be as volatile as RhI3) leaves as fast as its vapour pressure in the model allows at 550 to 625 °C in r²SCAN+rVV10. That rate is an upper bound, and the pressure can be several powers of ten off, so any etching, onset or end of growth there is unsure. Near or below the simulated amounts of Cl*, DFT's layers rebuild the face or react, so their saturation is unsure, and a real face may go on reacting.", "rev-vdW-DF2": 598.0, "r²SCAN+rVV10": 648.0, "optB88-vdW": 623.0, "RPBE": 648.0}]}, {"quantity": "the width of the film's window of self-limited growth up to 400 °C, in K (25 for each temperature in it)"}]}